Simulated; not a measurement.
{"formula": "NaAc4AuO8", "space_group": "Cmmm", "property": "Bader charges", "method": {"name": "r²SCAN, with Bader's analysis of the density", "program": "our DFT code", "known_error": "In our tests on over 100 crystals, our DFT code's and VASP's mean charges of an element differed by 0.01 e in the median, and by about 0.3 e at most, in perchlorates, where our DFT code's match a calculation with all the electrons."}, "notes": ["Sites are numbered by element in the order of the structure's list, and are given only where an element's atoms differ by 0.05 e or more.", "A Bader charge is not an oxidation state: in a salt it's usually smaller, and in an alloy it also counts how the atoms share the space.", "Our own script averages the atoms' charges, and gives any maximum of the density on a bond between two like atoms of a non-metal or metalloid to those atoms.", "The values leave out spin–orbit coupling.", "The remaining notes are on the crystal's structure and ground state.", "In our tests on compounds of Rh, Ir, Pd, Pt or Au with oxygen or a halogen, the gap in r²SCAN was typically 30 to 50% narrower than HSE06's, which may itself be too wide."], "structure": {"cell": {"a": 5.998, "b": 12.905, "c": 6}, "sites": [["Na", "2a", 0, 0, 0], ["Au", "2c", 0.5, 0, 0.5], ["Ac", "4i", 0, 0.3517, 0], ["Ac", "4j", 0, 0.1495, 0.5], ["O", "8m", 0.25, 0.25, 0.2481], ["O", "8o", 0.2625, 0, 0.2632]], "relaxed_in": "r²SCAN", "starting_structure": "a guess, made by putting other elements into another crystal's structure, and relaxing or resizing it with learned potentials"}, "values": {"mean_charges_e": {"Na": 0.87, "Au": 0.98, "Ac": 2.24, "O": -1.35}, "charges_of_unlike_sites_e": {"O1": -1.46, "O2": -1.24}, "mean_basin_volumes_Å3": {"Na": 8.7, "Au": 18.9, "Ac": 21.7, "O": 14.8}}, "ground_state": {"method": "r²SCAN", "program": "our DFT code", "energy_above_hull_meV_per_atom": 0, "magnetic_order": "none"}, "run_times": {"this_property": ["Our DFT code, r²SCAN single point with Bader charges (14 atoms, 162 k-points): 45 s on 4 vCPUs (Intel Xeon)."]}}